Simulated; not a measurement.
{"formula": "Ba2Sr8Ni", "space_group": "P-1", "property": "Bader charges", "method": {"name": "r²SCAN, with Bader's analysis of the density", "program": "our DFT code", "known_error": "In our tests on over 100 crystals, our DFT code's and VASP's mean charges of an element differed by 0.01 e in the median, and by about 0.3 e at most, in perchlorates, where our DFT code's match a calculation with all the electrons."}, "notes": ["Sites are numbered by element in the order of the structure's list, and are given only where an element's atoms differ by 0.05 e or more.", "A Bader charge is not an oxidation state: in a salt it's usually smaller, and in an alloy it also counts how the atoms share the space.", "Our own script averages the atoms' charges, and gives any maximum of the density on a bond between two like atoms of a non-metal or metalloid to those atoms.", "The remaining notes are on the crystal's structure and ground state.", "r²SCAN can give a metal moments that are too large, or that the real one lacks, and can choose the wrong order."], "caution": "Some of these results are doubtful; see the notes after them.", "structure": {"cell": {"a": 7.54, "b": 7.523, "c": 11.542, "alpha": 71.14, "beta": 83.85, "gamma": 71.29}, "sites": [["Ba", "2i", 0.2501, 0.4495, 0.6011], ["Sr", "2i", 0.2409, 0.2374, 0.0029], ["Sr", "2i", 0.2424, 0.6638, 0.1878], ["Sr", "2i", 0.2427, 0.8529, 0.8089], ["Sr", "2i", 0.2503, 0.0559, 0.3962], ["Ni", "1a", 0, 0, 0]], "relaxed_in": "r²SCAN", "starting_structure": "a guess, made by putting other elements into another crystal's structure, and relaxing or resizing it with learned potentials"}, "values": {"mean_charges_e": null}, "ground_state": {"method": "r²SCAN", "program": "our DFT code", "energy_above_hull_meV_per_atom": 15, "magnetic_order": "ferromagnetic"}, "notes_on_the_results": {"notes": ["A run for this analysis departs from the ground state's: a moment differs by 0.80 μB. So one of the two isn't converged, or they are in different states. For that reason its figures, which follow, don't count as the crystal's values.", "Bader charges, in e, as each element's mean: Ba +0.21, Sr +0.31 and Ni −2.90.", "Where an element's atoms differ, their charges by site are: Sr1 +0.56, Sr2 +0.45, Sr3 +0.55 and Sr4 −0.33.", "The atoms' regions have mean volumes, in Å³, of: Ba 58.9, Sr 50.7 and Ni 63.5."]}, "run_times": {"this_property": ["Our DFT code, r²SCAN single point with Bader charges (11 atoms, 192 k-points, spin-polarised): 84 min on 16 vCPUs (AMD EPYC)."]}}